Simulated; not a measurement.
{"series": "Thermal ALD on Ru(10-15) with H2O", "what_changes": "the metal's precursor", "about": "These values are gathered from the members' own records, and the series may have further members that aren't given here. A pair of members is compared in the methods that have both. The methods disagree on it if two put it in opposite orders, each by more than any stated margin, and it's otherwise too close to tell if one is within that margin. Signs are counted likewise. A percentage is null where the mean size is within the margin. Agreement between methods doesn't show that they're right.", "quantities": [{"quantity": "the lowest temperature at which the film grows, limited or not, in K", "methods_and_checks": ["Our own mean-field simulations of thermal ALD on one face of the film, every 25 °C from 50 to 650 °C, with rate constants from plane-wave DFT: rev-vdW-DF2's structures and vibrations, and each functional's single points. Doses are 10 Pa of the precursor for 2 s and 100 Pa of each co-reactant for 10 s. optB88-vdW is close kin to rev-vdW-DF2, and RPBE has no dispersion, which can give a molecule a false barrier to landing. The model has only the film's own surface and buries free carbon only where a quantity says so, so it can miss the decomposition that ends a real window. It assumes that by-products never return, so that an uphill cycle can run, that a dose of Si or B limits itself, and that just one layer of a compound film can react in a cycle, and mixes freely. It also assumes that H and a co-reactant's own species don't crowd the precursor's, though in DFT's layers they do. Many windows rest on that, so a note gives rev-vdW-DF2's value with shared crowding where it differs. Each cycle has its own list of steps, whose choice can change a carbon-bearing precursor's growth hundreds of times, and decide whether there is any. A full layer can jam, since a step's products need their whole size in it, which can give a false lack of growth. Growth counts as the film's where it's near its composition, the precursor doesn't go on depositing with its residues, and no one foreign solid stays favoured, with over one atom a nm² of its foreign elements on the face, through all the doses (in unlimited growth, the precursor's) of the last cycle, or of most of the last ones where they swing. One usually is after some dose, so a real film may be impure. Growth doesn't count as self-limited where a longer dose of the precursor, or of a co-reactant with Al or Zn, was found to raise the deposit steeply, to several layers. All four functionals put every checked deposition from a halide, a carbonyl or RuO4 too far uphill, by about half of its enthalpy's mean size, so a lack of growth, or etching, may be false even where they agree. This model missed our pass mark against published processes (70% of each outcome right, and temperatures within 50 K, better than guessing their median and 75% in order). So did an earlier version, whose cases guided its changes. It ran at its own doses, on flat faces, and is fitted to no case, but wasn't built blind to any. Growth counted, self-limited or not, at any temperature that the paper tried, unless one foreign solid stayed favoured. The figures are rev-vdW-DF2's. Its new cases are too few for a pass. Of 6 processes that grew the metal, it grew it in 3, but all of those are just old cases with one more dose. In 6 that grew an oxide or a nitride, it grew no metal, but nothing else either. For 7 precursors, its temperatures of decomposition were a mean 219 K from the published ones (42% of the absolute temperature; +162 K with its sign), or 120 K (23%; +40 K) if their carbon can become graphite, against 85 K for guessing their median. Many of the published ones are only upper bounds, and one is disputed. On the old cases, which are no test of the changes, it grew the metal in 19 of the 24 that did (RPBE in 4, and rev-vdW-DF2 in 2 if every adsorbate crowds every other), and wrongly in 3 of the 11 that didn't. It was off by 78 K (16%; +58 K) in 18 lowest reported temperatures of growth, against 47 K for guessing, and by 267 K (50%; +255 K) in 8 of decomposition, or 126 K (24%; +37 K) with graphite, against 86 K. Temperatures outside 50 to 650 °C count as those ends, and without graphite 9 of the 15 precursors didn't decompose below 650 °C. Most of the processes that grew the metal burn the ligands of Ru, Rh or Ir, and none confirms the model's growth from a chloride, or of a silicide or an aluminide. The model also missed our pass mark on published processes for Co, Cu, Ni, Pt, W and four nitrides, with no silicide or aluminide among them. They were listed beforehand, but the model was then changed after runs on closely related cycles, and a few weren't calculated. In rev-vdW-DF2 it grew the metal in 13 of 15 that did (7 if every adsorbate crowds every other, and 4 in RPBE), though two of those were only a Cu precursor's own decomposition. The count stayed at 13 until more of nitrogen's steps were added, which made it 14, but that came after these results had been seen, so the gain is no test. It grew the metal in just 2 of 12 more that had been set aside as poorer tests. It grew a conducting nitride in 2 of 10 that did, and only from 450 °C. Of 28 that gave an oxide, another nitride or nothing, it wrongly grew the conductor in 11 (4 with that crowding), and nothing in 14. With O₂ or O₃ as the only co-reactant, all 12 processes of Co, Cu, Ni and W really gave oxides, but it gave the metal in 7. It was off by a mean 122 K (23% of the absolute temperature; +89 K with its sign) in 11 lowest reported temperatures of growth, most of all on the nitrides, against 79 K for guessing their median. In 11 temperatures of decomposition, many only bounds and none on Cu or Ni, it was off by 264 K (51%; +264 K), or 135 K (26%; +84 K) with graphite, against 66 K. Those figures count as 650 °C the 2 that didn't grow below that, and the 7 that didn't decompose (1 with graphite)."], "members": [{"member": "Ru(C2H5)Cp(CO)2", "note": "With shared crowding, 623 K. At 300 °C rev-vdW-DF2 favours solid C after Ru(C2H5)Cp(CO)2, by 0.07 eV an atom; and RuO2 after H2O, by 0.13 eV an atom. The model keeps such atoms on top, for another dose to remove, so a real film may be less pure, or that solid. In the model all sites are alike, and each fragment and top has the best place that was found, so on this face every site can act as the step's edge, and the terraces have no paths of their own. As the precursor lands, a ligand already lets go of much of its hold on the metal, so its binding includes that, and its first barriers aren't those of the whole molecule. Whether a search finds such a form is partly chance, and can make similar precursors' binding differ by over 2 eV. The precursor's carbon has no sink in the model's main runs, so any that stays shuts the face, and limits the growth by assumption. A lack of deposition by the precursor alone, or a window's upper end, is therefore no sign that it's stable. In the other limit, if its carbon can also become graphite with no barrier, which may be too easy, the precursor alone first goes on depositing at 300 °C in rev-vdW-DF2. Only bare C atoms and chains become graphite, so any other fragments can jam the face, and delay that by over 100 K.", "rev-vdW-DF2": 473.0, "r²SCAN+rVV10": 523.0, "optB88-vdW": 473.0}, {"member": "Ru(C6H6)(chd)", "note": "At 300 °C rev-vdW-DF2 favours solid RuO2 after H2O, by 0.13 eV an atom. The model keeps such atoms on top, for another dose to remove, so a real film may be less pure, or that solid. In the model all sites are alike, and each fragment and top has the best place that was found, so on this face every site can act as the step's edge, and the terraces have no paths of their own. As the precursor lands, a ligand already lets go of much of its hold on the metal, so its binding includes that, and its first barriers aren't those of the whole molecule. Whether a search finds such a form is partly chance, and can make similar precursors' binding differ by over 2 eV. The precursor's carbon has no sink in the model's main runs, so any that stays shuts the face, and limits the growth by assumption. A lack of deposition by the precursor alone, or a window's upper end, is therefore no sign that it's stable. In the other limit, if its carbon can also become graphite with no barrier, which may be too easy, the precursor alone first goes on depositing at 300 °C in rev-vdW-DF2. Only bare C atoms and chains become graphite, so any other fragments can jam the face, and delay that by over 100 K. Growth counts as self-limited at 475 to 650 °C in rev-vdW-DF2; 500 to 650 °C in r²SCAN+rVV10; 425 to 650 °C in optB88-vdW; 650 °C in RPBE, though it's unlimited at a lower temperature. Only thresholds tell the two apart, so it may still rise in step with the dose.", "optB88-vdW": 573.0}, {"member": "Ru(CH2CHCHCH2)(PhEt)", "note": "With shared crowding, 848 K. At 300 °C rev-vdW-DF2 favours solid C after Ru(CH2CHCHCH2)(PhEt), by 0.07 eV an atom; and RuO2 after H2O, by 0.13 eV an atom. The model keeps such atoms on top, for another dose to remove, so a real film may be less pure, or that solid. In the model all sites are alike, and each fragment and top has the best place that was found, so on this face every site can act as the step's edge, and the terraces have no paths of their own. As the precursor lands, a ligand already lets go of much of its hold on the metal, so its binding includes that, and its first barriers aren't those of the whole molecule. Whether a search finds such a form is partly chance, and can make similar precursors' binding differ by over 2 eV. The precursor's carbon has no sink in the model's main runs, so any that stays shuts the face, and limits the growth by assumption. A lack of deposition by the precursor alone, or a window's upper end, is therefore no sign that it's stable. In the other limit, if its carbon can also become graphite with no barrier, which may be too easy, the precursor alone first goes on depositing at 625 °C in rev-vdW-DF2. Only bare C atoms and chains become graphite, so any other fragments can jam the face, and delay that by over 100 K.", "rev-vdW-DF2": 473.0, "r²SCAN+rVV10": 523.0, "RPBE": 523.0}, {"member": "Ru(EtCp)(dmpd)", "note": "With shared crowding, 648 K. At 325 °C rev-vdW-DF2 favours solid C after Ru(EtCp)(dmpd), by 0.04 eV an atom; and RuO2 after H2O, by 0.15 eV an atom. The model keeps such atoms on top, for another dose to remove, so a real film may be less pure, or that solid. In the model all sites are alike, and each fragment and top has the best place that was found, so on this face every site can act as the step's edge, and the terraces have no paths of their own. As the precursor lands, a ligand already lets go of much of its hold on the metal, so its binding includes that, and its first barriers aren't those of the whole molecule. Whether a search finds such a form is partly chance, and can make similar precursors' binding differ by over 2 eV. The precursor's carbon has no sink in the model's main runs, so any that stays shuts the face, and limits the growth by assumption. A lack of deposition by the precursor alone, or a window's upper end, is therefore no sign that it's stable. In the other limit, if its carbon can also become graphite with no barrier, which may be too easy, the precursor alone first goes on depositing at 275 °C in rev-vdW-DF2. Only bare C atoms and chains become graphite, so any other fragments can jam the face, and delay that by over 100 K.", "rev-vdW-DF2": 498.0, "optB88-vdW": 498.0}, {"member": "Ru(EtCp)2", "note": "With shared crowding, none. At 325 °C rev-vdW-DF2 favours solid RuO2 after H2O, by 0.15 eV an atom. The model keeps such atoms on top, for another dose to remove, so a real film may be less pure, or that solid. In the model all sites are alike, and each fragment and top has the best place that was found, so on this face every site can act as the step's edge, and the terraces have no paths of their own. As the precursor lands, a ligand already lets go of much of its hold on the metal, so its binding includes that, and its first barriers aren't those of the whole molecule. Whether a search finds such a form is partly chance, and can make similar precursors' binding differ by over 2 eV. The precursor's carbon has no sink in the model's main runs, so any that stays shuts the face, and limits the growth by assumption. A lack of deposition by the precursor alone, or a window's upper end, is therefore no sign that it's stable. In the other limit, if its carbon can also become graphite with no barrier, which may be too easy, the precursor alone first goes on depositing at 300 °C in rev-vdW-DF2. Only bare C atoms and chains become graphite, so any other fragments can jam the face, and delay that by over 100 K.", "rev-vdW-DF2": 498.0, "optB88-vdW": 498.0, "RPBE": 673.0}, {"member": "Ru(Me-amd)2(CO)2", "note": "How much of it would form wasn't calculated. At 275 °C rev-vdW-DF2 favours solid RuO2 after H2O, by 0.11 eV an atom. The model keeps such atoms on top, for another dose to remove, so a real film may be less pure, or that solid. In the model all sites are alike, and each fragment and top has the best place that was found, so on this face every site can act as the step's edge, and the terraces have no paths of their own. As the precursor lands, a ligand already lets go of much of its hold on the metal, so its binding includes that, and its first barriers aren't those of the whole molecule. Whether a search finds such a form is partly chance, and can make similar precursors' binding differ by over 2 eV. The precursor's carbon has no sink in the model's main runs, so any that stays shuts the face, and limits the growth by assumption. A lack of deposition by the precursor alone, or a window's upper end, is therefore no sign that it's stable. Only bare C atoms and chains become graphite, so any other fragments can jam the face, and delay that by over 100 K. Only thresholds tell the two apart, so it may still rise in step with the dose. Such swings need the model's uniform layer, and may not be real.", "rev-vdW-DF2": 423.0, "r²SCAN+rVV10": 473.0}, {"member": "Ru(PhEt)(chd)", "note": "How much of it would form wasn't calculated. At 275 °C rev-vdW-DF2 favours solid RuO2 after H2O, by 0.12 eV an atom. The model keeps such atoms on top, for another dose to remove, so a real film may be less pure, or that solid. At 275 °C in rev-vdW-DF2 the deposit rises in step with the precursor's dose, though the precursor alone deposits almost nothing. That run has only the shared steps, and may crowd the precursor's own O, N or Si differently, so either result may be false. In the model all sites are alike, and each fragment and top has the best place that was found, so on this face every site can act as the step's edge, and the terraces have no paths of their own. As the precursor lands, a ligand already lets go of much of its hold on the metal, so its binding includes that, and its first barriers aren't those of the whole molecule. Whether a search finds such a form is partly chance, and can make similar precursors' binding differ by over 2 eV. The precursor's carbon has no sink in the model's main runs, so any that stays shuts the face, and limits the growth by assumption. A lack of deposition by the precursor alone, or a window's upper end, is therefore no sign that it's stable. In the other limit, if its carbon can also become graphite with no barrier, which may be too easy, the precursor alone first goes on depositing at 275 °C in rev-vdW-DF2. Only bare C atoms and chains become graphite, so any other fragments can jam the face, and delay that by over 100 K. Such swings need the model's uniform layer, and may not be real.", "rev-vdW-DF2": 523.0, "optB88-vdW": 423.0}, {"member": "Ru(acac)2(CO)2", "note": "At 300 °C rev-vdW-DF2 favours solid C after Ru(acac)2(CO)2, by 0.56 eV an atom; and RuO2 after H2O, by 0.13 eV an atom. The model keeps such atoms on top, for another dose to remove, so a real film may be less pure, or that solid. In the model all sites are alike, and each fragment and top has the best place that was found, so on this face every site can act as the step's edge, and the terraces have no paths of their own. The precursor's carbon has no sink in the model's main runs, so any that stays shuts the face, and limits the growth by assumption. A lack of deposition by the precursor alone, or a window's upper end, is therefore no sign that it's stable. Only bare C atoms and chains become graphite, so any other fragments can jam the face, and delay that by over 100 K. At 75 °C in r²SCAN+rVV10 the cycles don't settle, but swing, and their mean is given. Such swings need the model's uniform layer, and may not be real.", "rev-vdW-DF2": 473.0, "r²SCAN+rVV10": 498.0, "optB88-vdW": 498.0}, {"member": "Ru(acac)3", "note": "At 300 °C rev-vdW-DF2 favours solid C after Ru(acac)3, by 0.57 eV an atom; and RuO2 after H2O, by 0.13 eV an atom. The model keeps such atoms on top, for another dose to remove, so a real film may be less pure, or that solid. In the model all sites are alike, and each fragment and top has the best place that was found, so on this face every site can act as the step's edge, and the terraces have no paths of their own. As the precursor lands, a ligand already lets go of much of its hold on the metal, so its binding includes that, and its first barriers aren't those of the whole molecule. Whether a search finds such a form is partly chance, and can make similar precursors' binding differ by over 2 eV. The precursor's carbon has no sink in the model's main runs, so any that stays shuts the face, and limits the growth by assumption. A lack of deposition by the precursor alone, or a window's upper end, is therefore no sign that it's stable. Only bare C atoms and chains become graphite, so any other fragments can jam the face, and delay that by over 100 K.", "rev-vdW-DF2": 473.0, "optB88-vdW": 498.0}, {"member": "Ru(chd)(CO)3", "note": "Perhaps lower in RPBE. With shared crowding, none. How much of it would form wasn't calculated. In the model all sites are alike, and each fragment and top has the best place that was found, so on this face every site can act as the step's edge, and the terraces have no paths of their own. As the precursor lands, a ligand already lets go of much of its hold on the metal, so its binding includes that, and its first barriers aren't those of the whole molecule. Whether a search finds such a form is partly chance, and can make similar precursors' binding differ by over 2 eV. The precursor's carbon has no sink in the model's main runs, so any that stays shuts the face, and limits the growth by assumption. A lack of deposition by the precursor alone, or a window's upper end, is therefore no sign that it's stable. In the other limit, if its carbon can also become graphite with no barrier, which may be too easy, the precursor alone first goes on depositing at 50 °C in rev-vdW-DF2. Only bare C atoms and chains become graphite, so any other fragments can jam the face, and delay that by over 100 K. ", "rev-vdW-DF2": 423.0}, {"member": "Ru(cymene)(chd)", "note": "With shared crowding, none. At 275 °C rev-vdW-DF2 favours solid RuO2 after H2O, by 0.12 eV an atom. The model keeps such atoms on top, for another dose to remove, so a real film may be less pure, or that solid. In the model all sites are alike, and each fragment and top has the best place that was found, so on this face every site can act as the step's edge, and the terraces have no paths of their own. As the precursor lands, a ligand already lets go of much of its hold on the metal, so its binding includes that, and its first barriers aren't those of the whole molecule. Whether a search finds such a form is partly chance, and can make similar precursors' binding differ by over 2 eV. The precursor's carbon has no sink in the model's main runs, so any that stays shuts the face, and limits the growth by assumption. A lack of deposition by the precursor alone, or a window's upper end, is therefore no sign that it's stable. Only bare C atoms and chains become graphite, so any other fragments can jam the face, and delay that by over 100 K. A functional was run so long at one temperature at most, so growth may start late at others too.", "rev-vdW-DF2": 423.0, "r²SCAN+rVV10": 498.0}, {"member": "Ru(dmbd)(CO)3", "note": "With shared crowding, 648 K. At 300 °C rev-vdW-DF2 favours solid C after Ru(dmbd)(CO)3, by 0.77 eV an atom; and RuO2 after H2O, by 0.13 eV an atom. The model keeps such atoms on top, for another dose to remove, so a real film may be less pure, or that solid. In the model all sites are alike, and each fragment and top has the best place that was found, so on this face every site can act as the step's edge, and the terraces have no paths of their own. As the precursor lands, a ligand already lets go of much of its hold on the metal, so its binding includes that, and its first barriers aren't those of the whole molecule. Whether a search finds such a form is partly chance, and can make similar precursors' binding differ by over 2 eV. The precursor's carbon has no sink in the model's main runs, so any that stays shuts the face, and limits the growth by assumption. A lack of deposition by the precursor alone, or a window's upper end, is therefore no sign that it's stable. Only bare C atoms and chains become graphite, so any other fragments can jam the face, and delay that by over 100 K.", "rev-vdW-DF2": 473.0, "r²SCAN+rVV10": 498.0, "optB88-vdW": 473.0, "RPBE": 573.0}, {"member": "Ru(dmpd)2", "note": "With shared crowding, 623 K. At 300 °C rev-vdW-DF2 favours solid C after Ru(dmpd)2, by 0.64 eV an atom; and RuO2 after H2O, by 0.13 eV an atom. The model keeps such atoms on top, for another dose to remove, so a real film may be less pure, or that solid. In the model all sites are alike, and each fragment and top has the best place that was found, so on this face every site can act as the step's edge, and the terraces have no paths of their own. As the precursor lands, a ligand already lets go of much of its hold on the metal, so its binding includes that, and its first barriers aren't those of the whole molecule. Whether a search finds such a form is partly chance, and can make similar precursors' binding differ by over 2 eV. The precursor's carbon has no sink in the model's main runs, so any that stays shuts the face, and limits the growth by assumption. A lack of deposition by the precursor alone, or a window's upper end, is therefore no sign that it's stable. Only bare C atoms and chains become graphite, so any other fragments can jam the face, and delay that by over 100 K.", "rev-vdW-DF2": 473.0, "r²SCAN+rVV10": 498.0}, {"member": "Ru(tmm)(CO)3", "note": "With shared crowding, 498 K. At 300 °C rev-vdW-DF2 favours solid C after Ru(tmm)(CO)3, by 0.84 eV an atom; and RuO2 after H2O, by 0.13 eV an atom. The model keeps such atoms on top, for another dose to remove, so a real film may be less pure, or that solid. In the model all sites are alike, and each fragment and top has the best place that was found, so on this face every site can act as the step's edge, and the terraces have no paths of their own. As the precursor lands, a ligand already lets go of much of its hold on the metal, so its binding includes that, and its first barriers aren't those of the whole molecule. Whether a search finds such a form is partly chance, and can make similar precursors' binding differ by over 2 eV. The precursor's carbon has no sink in the model's main runs, so any that stays shuts the face, and limits the growth by assumption. A lack of deposition by the precursor alone, or a window's upper end, is therefore no sign that it's stable. Only bare C atoms and chains become graphite, so any other fragments can jam the face, and delay that by over 100 K.", "r²SCAN+rVV10": 498.0}, {"member": "RuCp2", "note": "With shared crowding, 823 K. At 325 °C rev-vdW-DF2 favours solid C after RuCp2, by 0.12 eV an atom; and RuO2 after H2O, by 0.15 eV an atom. The model keeps such atoms on top, for another dose to remove, so a real film may be less pure, or that solid. In the model all sites are alike, and each fragment and top has the best place that was found, so on this face every site can act as the step's edge, and the terraces have no paths of their own. As the precursor lands, a ligand already lets go of much of its hold on the metal, so its binding includes that, and its first barriers aren't those of the whole molecule. Whether a search finds such a form is partly chance, and can make similar precursors' binding differ by over 2 eV. The precursor's carbon has no sink in the model's main runs, so any that stays shuts the face, and limits the growth by assumption. A lack of deposition by the precursor alone, or a window's upper end, is therefore no sign that it's stable. In the other limit, if its carbon can also become graphite with no barrier, which may be too easy, the precursor alone first goes on depositing at 300 °C in rev-vdW-DF2. Only bare C atoms and chains become graphite, so any other fragments can jam the face, and delay that by over 100 K.", "rev-vdW-DF2": 498.0, "r²SCAN+rVV10": 523.0, "optB88-vdW": 473.0}]}, {"quantity": "the lowest temperature at which the precursor by itself goes on depositing its metal, or a carbide, nitride, oxide or phosphide of it, in K", "methods_and_checks": ["Our own mean-field simulations of thermal ALD on one face of the film, every 25 °C from 50 to 650 °C, with rate constants from plane-wave DFT: rev-vdW-DF2's structures and vibrations, and each functional's single points. Doses are 10 Pa of the precursor for 2 s and 100 Pa of each co-reactant for 10 s. optB88-vdW is close kin to rev-vdW-DF2, and RPBE has no dispersion, which can give a molecule a false barrier to landing. The model has only the film's own surface and buries free carbon only where a quantity says so, so it can miss the decomposition that ends a real window. It assumes that by-products never return, so that an uphill cycle can run, that a dose of Si or B limits itself, and that just one layer of a compound film can react in a cycle, and mixes freely. It also assumes that H and a co-reactant's own species don't crowd the precursor's, though in DFT's layers they do. Many windows rest on that, so a note gives rev-vdW-DF2's value with shared crowding where it differs. Each cycle has its own list of steps, whose choice can change a carbon-bearing precursor's growth hundreds of times, and decide whether there is any. A full layer can jam, since a step's products need their whole size in it, which can give a false lack of growth. Growth counts as the film's where it's near its composition, the precursor doesn't go on depositing with its residues, and no one foreign solid stays favoured, with over one atom a nm² of its foreign elements on the face, through all the doses (in unlimited growth, the precursor's) of the last cycle, or of most of the last ones where they swing. One usually is after some dose, so a real film may be impure. Growth doesn't count as self-limited where a longer dose of the precursor, or of a co-reactant with Al or Zn, was found to raise the deposit steeply, to several layers. All four functionals put every checked deposition from a halide, a carbonyl or RuO4 too far uphill, by about half of its enthalpy's mean size, so a lack of growth, or etching, may be false even where they agree. This model missed our pass mark against published processes (70% of each outcome right, and temperatures within 50 K, better than guessing their median and 75% in order). So did an earlier version, whose cases guided its changes. It ran at its own doses, on flat faces, and is fitted to no case, but wasn't built blind to any. Growth counted, self-limited or not, at any temperature that the paper tried, unless one foreign solid stayed favoured. The figures are rev-vdW-DF2's. Its new cases are too few for a pass. Of 6 processes that grew the metal, it grew it in 3, but all of those are just old cases with one more dose. In 6 that grew an oxide or a nitride, it grew no metal, but nothing else either. For 7 precursors, its temperatures of decomposition were a mean 219 K from the published ones (42% of the absolute temperature; +162 K with its sign), or 120 K (23%; +40 K) if their carbon can become graphite, against 85 K for guessing their median. Many of the published ones are only upper bounds, and one is disputed. On the old cases, which are no test of the changes, it grew the metal in 19 of the 24 that did (RPBE in 4, and rev-vdW-DF2 in 2 if every adsorbate crowds every other), and wrongly in 3 of the 11 that didn't. It was off by 78 K (16%; +58 K) in 18 lowest reported temperatures of growth, against 47 K for guessing, and by 267 K (50%; +255 K) in 8 of decomposition, or 126 K (24%; +37 K) with graphite, against 86 K. Temperatures outside 50 to 650 °C count as those ends, and without graphite 9 of the 15 precursors didn't decompose below 650 °C. Most of the processes that grew the metal burn the ligands of Ru, Rh or Ir, and none confirms the model's growth from a chloride, or of a silicide or an aluminide. The model also missed our pass mark on published processes for Co, Cu, Ni, Pt, W and four nitrides, with no silicide or aluminide among them. They were listed beforehand, but the model was then changed after runs on closely related cycles, and a few weren't calculated. In rev-vdW-DF2 it grew the metal in 13 of 15 that did (7 if every adsorbate crowds every other, and 4 in RPBE), though two of those were only a Cu precursor's own decomposition. The count stayed at 13 until more of nitrogen's steps were added, which made it 14, but that came after these results had been seen, so the gain is no test. It grew the metal in just 2 of 12 more that had been set aside as poorer tests. It grew a conducting nitride in 2 of 10 that did, and only from 450 °C. Of 28 that gave an oxide, another nitride or nothing, it wrongly grew the conductor in 11 (4 with that crowding), and nothing in 14. With O₂ or O₃ as the only co-reactant, all 12 processes of Co, Cu, Ni and W really gave oxides, but it gave the metal in 7. It was off by a mean 122 K (23% of the absolute temperature; +89 K with its sign) in 11 lowest reported temperatures of growth, most of all on the nitrides, against 79 K for guessing their median. In 11 temperatures of decomposition, many only bounds and none on Cu or Ni, it was off by 264 K (51%; +264 K), or 135 K (26%; +84 K) with graphite, against 66 K. Those figures count as 650 °C the 2 that didn't grow below that, and the 7 that didn't decompose (1 with graphite)."], "members": [{"member": "Ru(C2H5)Cp(CO)2", "note": "No temperature can be given in rev-vdW-DF2, r²SCAN+rVV10, optB88-vdW and RPBE. In the model all sites are alike, and each fragment and top has the best place that was found, so on this face every site can act as the step's edge, and the terraces have no paths of their own. As the precursor lands, a ligand already lets go of much of its hold on the metal, so its binding includes that, and its first barriers aren't those of the whole molecule. Whether a search finds such a form is partly chance, and can make similar precursors' binding differ by over 2 eV. The precursor's carbon has no sink in the model's main runs, so any that stays shuts the face, and limits the growth by assumption. A lack of deposition by the precursor alone, or a window's upper end, is therefore no sign that it's stable. In the other limit, if its carbon can also become graphite with no barrier, which may be too easy, the precursor alone first goes on depositing at 300 °C in rev-vdW-DF2. Only bare C atoms and chains become graphite, so any other fragments can jam the face, and delay that by over 100 K."}, {"member": "Ru(C6H6)(chd)", "note": "No temperature can be given in rev-vdW-DF2, r²SCAN+rVV10, optB88-vdW and RPBE. In the model all sites are alike, and each fragment and top has the best place that was found, so on this face every site can act as the step's edge, and the terraces have no paths of their own. As the precursor lands, a ligand already lets go of much of its hold on the metal, so its binding includes that, and its first barriers aren't those of the whole molecule. Whether a search finds such a form is partly chance, and can make similar precursors' binding differ by over 2 eV. The precursor's carbon has no sink in the model's main runs, so any that stays shuts the face, and limits the growth by assumption. A lack of deposition by the precursor alone, or a window's upper end, is therefore no sign that it's stable. In the other limit, if its carbon can also become graphite with no barrier, which may be too easy, the precursor alone first goes on depositing at 300 °C in rev-vdW-DF2. Only bare C atoms and chains become graphite, so any other fragments can jam the face, and delay that by over 100 K."}, {"member": "Ru(CH2CHCHCH2)(PhEt)", "note": "No temperature can be given in rev-vdW-DF2, r²SCAN+rVV10, optB88-vdW and RPBE. In the model all sites are alike, and each fragment and top has the best place that was found, so on this face every site can act as the step's edge, and the terraces have no paths of their own. As the precursor lands, a ligand already lets go of much of its hold on the metal, so its binding includes that, and its first barriers aren't those of the whole molecule. Whether a search finds such a form is partly chance, and can make similar precursors' binding differ by over 2 eV. The precursor's carbon has no sink in the model's main runs, so any that stays shuts the face, and limits the growth by assumption. A lack of deposition by the precursor alone, or a window's upper end, is therefore no sign that it's stable. In the other limit, if its carbon can also become graphite with no barrier, which may be too easy, the precursor alone first goes on depositing at 625 °C in rev-vdW-DF2. Only bare C atoms and chains become graphite, so any other fragments can jam the face, and delay that by over 100 K."}, {"member": "Ru(EtCp)(dmpd)", "note": "No temperature can be given in rev-vdW-DF2, r²SCAN+rVV10, optB88-vdW and RPBE. In the model all sites are alike, and each fragment and top has the best place that was found, so on this face every site can act as the step's edge, and the terraces have no paths of their own. As the precursor lands, a ligand already lets go of much of its hold on the metal, so its binding includes that, and its first barriers aren't those of the whole molecule. Whether a search finds such a form is partly chance, and can make similar precursors' binding differ by over 2 eV. The precursor's carbon has no sink in the model's main runs, so any that stays shuts the face, and limits the growth by assumption. A lack of deposition by the precursor alone, or a window's upper end, is therefore no sign that it's stable. In the other limit, if its carbon can also become graphite with no barrier, which may be too easy, the precursor alone first goes on depositing at 275 °C in rev-vdW-DF2. Only bare C atoms and chains become graphite, so any other fragments can jam the face, and delay that by over 100 K."}, {"member": "Ru(EtCp)2", "note": "No temperature can be given in rev-vdW-DF2, r²SCAN+rVV10, optB88-vdW and RPBE. In the model all sites are alike, and each fragment and top has the best place that was found, so on this face every site can act as the step's edge, and the terraces have no paths of their own. As the precursor lands, a ligand already lets go of much of its hold on the metal, so its binding includes that, and its first barriers aren't those of the whole molecule. Whether a search finds such a form is partly chance, and can make similar precursors' binding differ by over 2 eV. The precursor's carbon has no sink in the model's main runs, so any that stays shuts the face, and limits the growth by assumption. A lack of deposition by the precursor alone, or a window's upper end, is therefore no sign that it's stable. In the other limit, if its carbon can also become graphite with no barrier, which may be too easy, the precursor alone first goes on depositing at 300 °C in rev-vdW-DF2. Only bare C atoms and chains become graphite, so any other fragments can jam the face, and delay that by over 100 K."}, {"member": "Ru(Me-amd)2(CO)2", "note": "No temperature can be given in rev-vdW-DF2, r²SCAN+rVV10 and optB88-vdW. With shared crowding, 348 K. In the model all sites are alike, and each fragment and top has the best place that was found, so on this face every site can act as the step's edge, and the terraces have no paths of their own. As the precursor lands, a ligand already lets go of much of its hold on the metal, so its binding includes that, and its first barriers aren't those of the whole molecule. Whether a search finds such a form is partly chance, and can make similar precursors' binding differ by over 2 eV. The precursor's carbon has no sink in the model's main runs, so any that stays shuts the face, and limits the growth by assumption. A lack of deposition by the precursor alone, or a window's upper end, is therefore no sign that it's stable. Only bare C atoms and chains become graphite, so any other fragments can jam the face, and delay that by over 100 K."}, {"member": "Ru(PhEt)(chd)", "note": "No temperature can be given in rev-vdW-DF2. At 275 °C in rev-vdW-DF2 the deposit rises in step with the precursor's dose, though the precursor alone deposits almost nothing. That run has only the shared steps, and may crowd the precursor's own O, N or Si differently, so either result may be false. In the model all sites are alike, and each fragment and top has the best place that was found, so on this face every site can act as the step's edge, and the terraces have no paths of their own. As the precursor lands, a ligand already lets go of much of its hold on the metal, so its binding includes that, and its first barriers aren't those of the whole molecule. Whether a search finds such a form is partly chance, and can make similar precursors' binding differ by over 2 eV. The precursor's carbon has no sink in the model's main runs, so any that stays shuts the face, and limits the growth by assumption. A lack of deposition by the precursor alone, or a window's upper end, is therefore no sign that it's stable. In the other limit, if its carbon can also become graphite with no barrier, which may be too easy, the precursor alone first goes on depositing at 275 °C in rev-vdW-DF2. Only bare C atoms and chains become graphite, so any other fragments can jam the face, and delay that by over 100 K.", "optB88-vdW": 423.0, "RPBE": 473.0}, {"member": "Ru(acac)2(CO)2", "note": "No temperature can be given in rev-vdW-DF2, r²SCAN+rVV10, optB88-vdW and RPBE. In the model all sites are alike, and each fragment and top has the best place that was found, so on this face every site can act as the step's edge, and the terraces have no paths of their own. The precursor's carbon has no sink in the model's main runs, so any that stays shuts the face, and limits the growth by assumption. A lack of deposition by the precursor alone, or a window's upper end, is therefore no sign that it's stable. Only bare C atoms and chains become graphite, so any other fragments can jam the face, and delay that by over 100 K."}, {"member": "Ru(acac)3", "note": "No temperature can be given in rev-vdW-DF2, r²SCAN+rVV10, optB88-vdW and RPBE. In the model all sites are alike, and each fragment and top has the best place that was found, so on this face every site can act as the step's edge, and the terraces have no paths of their own. As the precursor lands, a ligand already lets go of much of its hold on the metal, so its binding includes that, and its first barriers aren't those of the whole molecule. Whether a search finds such a form is partly chance, and can make similar precursors' binding differ by over 2 eV. The precursor's carbon has no sink in the model's main runs, so any that stays shuts the face, and limits the growth by assumption. A lack of deposition by the precursor alone, or a window's upper end, is therefore no sign that it's stable. Only bare C atoms and chains become graphite, so any other fragments can jam the face, and delay that by over 100 K."}, {"member": "Ru(chd)(CO)3", "note": "Perhaps lower in rev-vdW-DF2, optB88-vdW and RPBE. In the model all sites are alike, and each fragment and top has the best place that was found, so on this face every site can act as the step's edge, and the terraces have no paths of their own. As the precursor lands, a ligand already lets go of much of its hold on the metal, so its binding includes that, and its first barriers aren't those of the whole molecule. Whether a search finds such a form is partly chance, and can make similar precursors' binding differ by over 2 eV. The precursor's carbon has no sink in the model's main runs, so any that stays shuts the face, and limits the growth by assumption. A lack of deposition by the precursor alone, or a window's upper end, is therefore no sign that it's stable. In the other limit, if its carbon can also become graphite with no barrier, which may be too easy, the precursor alone first goes on depositing at 50 °C in rev-vdW-DF2. Only bare C atoms and chains become graphite, so any other fragments can jam the face, and delay that by over 100 K.", "r²SCAN+rVV10": 348.0}, {"member": "Ru(cymene)(chd)", "note": "No temperature can be given in rev-vdW-DF2 and r²SCAN+rVV10. With shared crowding, 423 K. In the model all sites are alike, and each fragment and top has the best place that was found, so on this face every site can act as the step's edge, and the terraces have no paths of their own. As the precursor lands, a ligand already lets go of much of its hold on the metal, so its binding includes that, and its first barriers aren't those of the whole molecule. Whether a search finds such a form is partly chance, and can make similar precursors' binding differ by over 2 eV. The precursor's carbon has no sink in the model's main runs, so any that stays shuts the face, and limits the growth by assumption. A lack of deposition by the precursor alone, or a window's upper end, is therefore no sign that it's stable. Only bare C atoms and chains become graphite, so any other fragments can jam the face, and delay that by over 100 K."}, {"member": "Ru(dmbd)(CO)3", "note": "No temperature can be given in rev-vdW-DF2, r²SCAN+rVV10, optB88-vdW and RPBE. In the model all sites are alike, and each fragment and top has the best place that was found, so on this face every site can act as the step's edge, and the terraces have no paths of their own. As the precursor lands, a ligand already lets go of much of its hold on the metal, so its binding includes that, and its first barriers aren't those of the whole molecule. Whether a search finds such a form is partly chance, and can make similar precursors' binding differ by over 2 eV. The precursor's carbon has no sink in the model's main runs, so any that stays shuts the face, and limits the growth by assumption. A lack of deposition by the precursor alone, or a window's upper end, is therefore no sign that it's stable. Only bare C atoms and chains become graphite, so any other fragments can jam the face, and delay that by over 100 K."}, {"member": "Ru(dmpd)2", "note": "No temperature can be given in rev-vdW-DF2, r²SCAN+rVV10, optB88-vdW and RPBE. In the model all sites are alike, and each fragment and top has the best place that was found, so on this face every site can act as the step's edge, and the terraces have no paths of their own. As the precursor lands, a ligand already lets go of much of its hold on the metal, so its binding includes that, and its first barriers aren't those of the whole molecule. Whether a search finds such a form is partly chance, and can make similar precursors' binding differ by over 2 eV. The precursor's carbon has no sink in the model's main runs, so any that stays shuts the face, and limits the growth by assumption. A lack of deposition by the precursor alone, or a window's upper end, is therefore no sign that it's stable. Only bare C atoms and chains become graphite, so any other fragments can jam the face, and delay that by over 100 K."}, {"member": "Ru(tmm)(CO)3", "note": "No temperature can be given in rev-vdW-DF2, r²SCAN+rVV10, optB88-vdW and RPBE. In the model all sites are alike, and each fragment and top has the best place that was found, so on this face every site can act as the step's edge, and the terraces have no paths of their own. As the precursor lands, a ligand already lets go of much of its hold on the metal, so its binding includes that, and its first barriers aren't those of the whole molecule. Whether a search finds such a form is partly chance, and can make similar precursors' binding differ by over 2 eV. The precursor's carbon has no sink in the model's main runs, so any that stays shuts the face, and limits the growth by assumption. A lack of deposition by the precursor alone, or a window's upper end, is therefore no sign that it's stable. Only bare C atoms and chains become graphite, so any other fragments can jam the face, and delay that by over 100 K."}, {"member": "RuCp2", "note": "No temperature can be given in rev-vdW-DF2, r²SCAN+rVV10, optB88-vdW and RPBE. In the model all sites are alike, and each fragment and top has the best place that was found, so on this face every site can act as the step's edge, and the terraces have no paths of their own. As the precursor lands, a ligand already lets go of much of its hold on the metal, so its binding includes that, and its first barriers aren't those of the whole molecule. Whether a search finds such a form is partly chance, and can make similar precursors' binding differ by over 2 eV. The precursor's carbon has no sink in the model's main runs, so any that stays shuts the face, and limits the growth by assumption. A lack of deposition by the precursor alone, or a window's upper end, is therefore no sign that it's stable. In the other limit, if its carbon can also become graphite with no barrier, which may be too easy, the precursor alone first goes on depositing at 300 °C in rev-vdW-DF2. Only bare C atoms and chains become graphite, so any other fragments can jam the face, and delay that by over 100 K."}]}, {"quantity": "the lowest temperature at which one dose of the precursor by itself leaves a C atom a nm² in broken ligands, in K", "methods_and_checks": ["Our own mean-field simulations of thermal ALD on one face of the film, every 25 °C from 50 to 650 °C, with rate constants from plane-wave DFT: rev-vdW-DF2's structures and vibrations, and each functional's single points. Doses are 10 Pa of the precursor for 2 s and 100 Pa of each co-reactant for 10 s. optB88-vdW is close kin to rev-vdW-DF2, and RPBE has no dispersion, which can give a molecule a false barrier to landing. The model has only the film's own surface and buries free carbon only where a quantity says so, so it can miss the decomposition that ends a real window. It assumes that by-products never return, so that an uphill cycle can run, that a dose of Si or B limits itself, and that just one layer of a compound film can react in a cycle, and mixes freely. It also assumes that H and a co-reactant's own species don't crowd the precursor's, though in DFT's layers they do. Many windows rest on that, so a note gives rev-vdW-DF2's value with shared crowding where it differs. Each cycle has its own list of steps, whose choice can change a carbon-bearing precursor's growth hundreds of times, and decide whether there is any. A full layer can jam, since a step's products need their whole size in it, which can give a false lack of growth. Growth counts as the film's where it's near its composition, the precursor doesn't go on depositing with its residues, and no one foreign solid stays favoured, with over one atom a nm² of its foreign elements on the face, through all the doses (in unlimited growth, the precursor's) of the last cycle, or of most of the last ones where they swing. One usually is after some dose, so a real film may be impure. Growth doesn't count as self-limited where a longer dose of the precursor, or of a co-reactant with Al or Zn, was found to raise the deposit steeply, to several layers. All four functionals put every checked deposition from a halide, a carbonyl or RuO4 too far uphill, by about half of its enthalpy's mean size, so a lack of growth, or etching, may be false even where they agree. This model missed our pass mark against published processes (70% of each outcome right, and temperatures within 50 K, better than guessing their median and 75% in order). So did an earlier version, whose cases guided its changes. It ran at its own doses, on flat faces, and is fitted to no case, but wasn't built blind to any. Growth counted, self-limited or not, at any temperature that the paper tried, unless one foreign solid stayed favoured. The figures are rev-vdW-DF2's. Its new cases are too few for a pass. Of 6 processes that grew the metal, it grew it in 3, but all of those are just old cases with one more dose. In 6 that grew an oxide or a nitride, it grew no metal, but nothing else either. For 7 precursors, its temperatures of decomposition were a mean 219 K from the published ones (42% of the absolute temperature; +162 K with its sign), or 120 K (23%; +40 K) if their carbon can become graphite, against 85 K for guessing their median. Many of the published ones are only upper bounds, and one is disputed. On the old cases, which are no test of the changes, it grew the metal in 19 of the 24 that did (RPBE in 4, and rev-vdW-DF2 in 2 if every adsorbate crowds every other), and wrongly in 3 of the 11 that didn't. It was off by 78 K (16%; +58 K) in 18 lowest reported temperatures of growth, against 47 K for guessing, and by 267 K (50%; +255 K) in 8 of decomposition, or 126 K (24%; +37 K) with graphite, against 86 K. Temperatures outside 50 to 650 °C count as those ends, and without graphite 9 of the 15 precursors didn't decompose below 650 °C. Most of the processes that grew the metal burn the ligands of Ru, Rh or Ir, and none confirms the model's growth from a chloride, or of a silicide or an aluminide. The model also missed our pass mark on published processes for Co, Cu, Ni, Pt, W and four nitrides, with no silicide or aluminide among them. They were listed beforehand, but the model was then changed after runs on closely related cycles, and a few weren't calculated. In rev-vdW-DF2 it grew the metal in 13 of 15 that did (7 if every adsorbate crowds every other, and 4 in RPBE), though two of those were only a Cu precursor's own decomposition. The count stayed at 13 until more of nitrogen's steps were added, which made it 14, but that came after these results had been seen, so the gain is no test. It grew the metal in just 2 of 12 more that had been set aside as poorer tests. It grew a conducting nitride in 2 of 10 that did, and only from 450 °C. Of 28 that gave an oxide, another nitride or nothing, it wrongly grew the conductor in 11 (4 with that crowding), and nothing in 14. With O₂ or O₃ as the only co-reactant, all 12 processes of Co, Cu, Ni and W really gave oxides, but it gave the metal in 7. It was off by a mean 122 K (23% of the absolute temperature; +89 K with its sign) in 11 lowest reported temperatures of growth, most of all on the nitrides, against 79 K for guessing their median. In 11 temperatures of decomposition, many only bounds and none on Cu or Ni, it was off by 264 K (51%; +264 K), or 135 K (26%; +84 K) with graphite, against 66 K. Those figures count as 650 °C the 2 that didn't grow below that, and the 7 that didn't decompose (1 with graphite)."], "members": [{"member": "Ru(C2H5)Cp(CO)2", "note": "Perhaps lower in rev-vdW-DF2, r²SCAN+rVV10, optB88-vdW and RPBE. With shared crowding, 348 K. In the model all sites are alike, and each fragment and top has the best place that was found, so on this face every site can act as the step's edge, and the terraces have no paths of their own. As the precursor lands, a ligand already lets go of much of its hold on the metal, so its binding includes that, and its first barriers aren't those of the whole molecule. Whether a search finds such a form is partly chance, and can make similar precursors' binding differ by over 2 eV. The precursor's carbon has no sink in the model's main runs, so any that stays shuts the face, and limits the growth by assumption. A lack of deposition by the precursor alone, or a window's upper end, is therefore no sign that it's stable. In the other limit, if its carbon can also become graphite with no barrier, which may be too easy, the precursor alone first goes on depositing at 300 °C in rev-vdW-DF2. Only bare C atoms and chains become graphite, so any other fragments can jam the face, and delay that by over 100 K."}, {"member": "Ru(C6H6)(chd)", "note": "Perhaps lower in rev-vdW-DF2, r²SCAN+rVV10 and optB88-vdW. In the model all sites are alike, and each fragment and top has the best place that was found, so on this face every site can act as the step's edge, and the terraces have no paths of their own. As the precursor lands, a ligand already lets go of much of its hold on the metal, so its binding includes that, and its first barriers aren't those of the whole molecule. Whether a search finds such a form is partly chance, and can make similar precursors' binding differ by over 2 eV. The precursor's carbon has no sink in the model's main runs, so any that stays shuts the face, and limits the growth by assumption. A lack of deposition by the precursor alone, or a window's upper end, is therefore no sign that it's stable. In the other limit, if its carbon can also become graphite with no barrier, which may be too easy, the precursor alone first goes on depositing at 300 °C in rev-vdW-DF2. Only bare C atoms and chains become graphite, so any other fragments can jam the face, and delay that by over 100 K."}, {"member": "Ru(CH2CHCHCH2)(PhEt)", "note": "Perhaps lower in rev-vdW-DF2, r²SCAN+rVV10, optB88-vdW and RPBE. In the model all sites are alike, and each fragment and top has the best place that was found, so on this face every site can act as the step's edge, and the terraces have no paths of their own. As the precursor lands, a ligand already lets go of much of its hold on the metal, so its binding includes that, and its first barriers aren't those of the whole molecule. Whether a search finds such a form is partly chance, and can make similar precursors' binding differ by over 2 eV. The precursor's carbon has no sink in the model's main runs, so any that stays shuts the face, and limits the growth by assumption. A lack of deposition by the precursor alone, or a window's upper end, is therefore no sign that it's stable. In the other limit, if its carbon can also become graphite with no barrier, which may be too easy, the precursor alone first goes on depositing at 625 °C in rev-vdW-DF2. Only bare C atoms and chains become graphite, so any other fragments can jam the face, and delay that by over 100 K."}, {"member": "Ru(EtCp)(dmpd)", "note": "Perhaps lower in rev-vdW-DF2, r²SCAN+rVV10, optB88-vdW and RPBE. In the model all sites are alike, and each fragment and top has the best place that was found, so on this face every site can act as the step's edge, and the terraces have no paths of their own. As the precursor lands, a ligand already lets go of much of its hold on the metal, so its binding includes that, and its first barriers aren't those of the whole molecule. Whether a search finds such a form is partly chance, and can make similar precursors' binding differ by over 2 eV. The precursor's carbon has no sink in the model's main runs, so any that stays shuts the face, and limits the growth by assumption. A lack of deposition by the precursor alone, or a window's upper end, is therefore no sign that it's stable. In the other limit, if its carbon can also become graphite with no barrier, which may be too easy, the precursor alone first goes on depositing at 275 °C in rev-vdW-DF2. Only bare C atoms and chains become graphite, so any other fragments can jam the face, and delay that by over 100 K."}, {"member": "Ru(EtCp)2", "note": "Perhaps lower in rev-vdW-DF2, r²SCAN+rVV10 and optB88-vdW. In the model all sites are alike, and each fragment and top has the best place that was found, so on this face every site can act as the step's edge, and the terraces have no paths of their own. As the precursor lands, a ligand already lets go of much of its hold on the metal, so its binding includes that, and its first barriers aren't those of the whole molecule. Whether a search finds such a form is partly chance, and can make similar precursors' binding differ by over 2 eV. The precursor's carbon has no sink in the model's main runs, so any that stays shuts the face, and limits the growth by assumption. A lack of deposition by the precursor alone, or a window's upper end, is therefore no sign that it's stable. In the other limit, if its carbon can also become graphite with no barrier, which may be too easy, the precursor alone first goes on depositing at 300 °C in rev-vdW-DF2. Only bare C atoms and chains become graphite, so any other fragments can jam the face, and delay that by over 100 K."}, {"member": "Ru(Me-amd)2(CO)2", "note": "Perhaps lower in rev-vdW-DF2, r²SCAN+rVV10, optB88-vdW and RPBE. In the model all sites are alike, and each fragment and top has the best place that was found, so on this face every site can act as the step's edge, and the terraces have no paths of their own. As the precursor lands, a ligand already lets go of much of its hold on the metal, so its binding includes that, and its first barriers aren't those of the whole molecule. Whether a search finds such a form is partly chance, and can make similar precursors' binding differ by over 2 eV. The precursor's carbon has no sink in the model's main runs, so any that stays shuts the face, and limits the growth by assumption. A lack of deposition by the precursor alone, or a window's upper end, is therefore no sign that it's stable. Only bare C atoms and chains become graphite, so any other fragments can jam the face, and delay that by over 100 K."}, {"member": "Ru(PhEt)(chd)", "note": "Perhaps lower in rev-vdW-DF2, r²SCAN+rVV10, optB88-vdW and RPBE. At 275 °C in rev-vdW-DF2 the deposit rises in step with the precursor's dose, though the precursor alone deposits almost nothing. That run has only the shared steps, and may crowd the precursor's own O, N or Si differently, so either result may be false. In the model all sites are alike, and each fragment and top has the best place that was found, so on this face every site can act as the step's edge, and the terraces have no paths of their own. As the precursor lands, a ligand already lets go of much of its hold on the metal, so its binding includes that, and its first barriers aren't those of the whole molecule. Whether a search finds such a form is partly chance, and can make similar precursors' binding differ by over 2 eV. The precursor's carbon has no sink in the model's main runs, so any that stays shuts the face, and limits the growth by assumption. A lack of deposition by the precursor alone, or a window's upper end, is therefore no sign that it's stable. In the other limit, if its carbon can also become graphite with no barrier, which may be too easy, the precursor alone first goes on depositing at 275 °C in rev-vdW-DF2. Only bare C atoms and chains become graphite, so any other fragments can jam the face, and delay that by over 100 K."}, {"member": "Ru(acac)2(CO)2", "note": "Perhaps lower in rev-vdW-DF2, r²SCAN+rVV10, optB88-vdW and RPBE. In the model all sites are alike, and each fragment and top has the best place that was found, so on this face every site can act as the step's edge, and the terraces have no paths of their own. The precursor's carbon has no sink in the model's main runs, so any that stays shuts the face, and limits the growth by assumption. A lack of deposition by the precursor alone, or a window's upper end, is therefore no sign that it's stable. Only bare C atoms and chains become graphite, so any other fragments can jam the face, and delay that by over 100 K."}, {"member": "Ru(acac)3", "note": "Perhaps lower in rev-vdW-DF2, r²SCAN+rVV10, optB88-vdW and RPBE. In the model all sites are alike, and each fragment and top has the best place that was found, so on this face every site can act as the step's edge, and the terraces have no paths of their own. As the precursor lands, a ligand already lets go of much of its hold on the metal, so its binding includes that, and its first barriers aren't those of the whole molecule. Whether a search finds such a form is partly chance, and can make similar precursors' binding differ by over 2 eV. The precursor's carbon has no sink in the model's main runs, so any that stays shuts the face, and limits the growth by assumption. A lack of deposition by the precursor alone, or a window's upper end, is therefore no sign that it's stable. Only bare C atoms and chains become graphite, so any other fragments can jam the face, and delay that by over 100 K."}, {"member": "Ru(chd)(CO)3", "note": "In the model all sites are alike, and each fragment and top has the best place that was found, so on this face every site can act as the step's edge, and the terraces have no paths of their own. As the precursor lands, a ligand already lets go of much of its hold on the metal, so its binding includes that, and its first barriers aren't those of the whole molecule. Whether a search finds such a form is partly chance, and can make similar precursors' binding differ by over 2 eV. The precursor's carbon has no sink in the model's main runs, so any that stays shuts the face, and limits the growth by assumption. A lack of deposition by the precursor alone, or a window's upper end, is therefore no sign that it's stable. In the other limit, if its carbon can also become graphite with no barrier, which may be too easy, the precursor alone first goes on depositing at 50 °C in rev-vdW-DF2. Only bare C atoms and chains become graphite, so any other fragments can jam the face, and delay that by over 100 K.", "rev-vdW-DF2": 348.0}, {"member": "Ru(cymene)(chd)", "note": "Perhaps lower in rev-vdW-DF2, r²SCAN+rVV10, optB88-vdW and RPBE. In the model all sites are alike, and each fragment and top has the best place that was found, so on this face every site can act as the step's edge, and the terraces have no paths of their own. As the precursor lands, a ligand already lets go of much of its hold on the metal, so its binding includes that, and its first barriers aren't those of the whole molecule. Whether a search finds such a form is partly chance, and can make similar precursors' binding differ by over 2 eV. The precursor's carbon has no sink in the model's main runs, so any that stays shuts the face, and limits the growth by assumption. A lack of deposition by the precursor alone, or a window's upper end, is therefore no sign that it's stable. Only bare C atoms and chains become graphite, so any other fragments can jam the face, and delay that by over 100 K."}, {"member": "Ru(dmbd)(CO)3", "note": "Perhaps lower in rev-vdW-DF2, r²SCAN+rVV10, optB88-vdW and RPBE. In the model all sites are alike, and each fragment and top has the best place that was found, so on this face every site can act as the step's edge, and the terraces have no paths of their own. As the precursor lands, a ligand already lets go of much of its hold on the metal, so its binding includes that, and its first barriers aren't those of the whole molecule. Whether a search finds such a form is partly chance, and can make similar precursors' binding differ by over 2 eV. The precursor's carbon has no sink in the model's main runs, so any that stays shuts the face, and limits the growth by assumption. A lack of deposition by the precursor alone, or a window's upper end, is therefore no sign that it's stable. Only bare C atoms and chains become graphite, so any other fragments can jam the face, and delay that by over 100 K."}, {"member": "Ru(dmpd)2", "note": "Perhaps lower in rev-vdW-DF2, r²SCAN+rVV10, optB88-vdW and RPBE. In the model all sites are alike, and each fragment and top has the best place that was found, so on this face every site can act as the step's edge, and the terraces have no paths of their own. As the precursor lands, a ligand already lets go of much of its hold on the metal, so its binding includes that, and its first barriers aren't those of the whole molecule. Whether a search finds such a form is partly chance, and can make similar precursors' binding differ by over 2 eV. The precursor's carbon has no sink in the model's main runs, so any that stays shuts the face, and limits the growth by assumption. A lack of deposition by the precursor alone, or a window's upper end, is therefore no sign that it's stable. Only bare C atoms and chains become graphite, so any other fragments can jam the face, and delay that by over 100 K."}, {"member": "Ru(tmm)(CO)3", "note": "Perhaps lower in rev-vdW-DF2, r²SCAN+rVV10, optB88-vdW and RPBE. In the model all sites are alike, and each fragment and top has the best place that was found, so on this face every site can act as the step's edge, and the terraces have no paths of their own. As the precursor lands, a ligand already lets go of much of its hold on the metal, so its binding includes that, and its first barriers aren't those of the whole molecule. Whether a search finds such a form is partly chance, and can make similar precursors' binding differ by over 2 eV. The precursor's carbon has no sink in the model's main runs, so any that stays shuts the face, and limits the growth by assumption. A lack of deposition by the precursor alone, or a window's upper end, is therefore no sign that it's stable. Only bare C atoms and chains become graphite, so any other fragments can jam the face, and delay that by over 100 K."}, {"member": "RuCp2", "note": "Perhaps lower in rev-vdW-DF2, r²SCAN+rVV10, optB88-vdW and RPBE. In the model all sites are alike, and each fragment and top has the best place that was found, so on this face every site can act as the step's edge, and the terraces have no paths of their own. As the precursor lands, a ligand already lets go of much of its hold on the metal, so its binding includes that, and its first barriers aren't those of the whole molecule. Whether a search finds such a form is partly chance, and can make similar precursors' binding differ by over 2 eV. The precursor's carbon has no sink in the model's main runs, so any that stays shuts the face, and limits the growth by assumption. A lack of deposition by the precursor alone, or a window's upper end, is therefore no sign that it's stable. In the other limit, if its carbon can also become graphite with no barrier, which may be too easy, the precursor alone first goes on depositing at 300 °C in rev-vdW-DF2. Only bare C atoms and chains become graphite, so any other fragments can jam the face, and delay that by over 100 K."}]}, {"quantity": "the lowest temperature at which the precursor by itself goes on depositing if its carbon can also become graphite with no barrier, in K", "methods_and_checks": ["Our own mean-field simulations of thermal ALD on one face of the film, every 25 °C from 50 to 650 °C, with rate constants from plane-wave DFT: rev-vdW-DF2's structures and vibrations, and each functional's single points. Doses are 10 Pa of the precursor for 2 s and 100 Pa of each co-reactant for 10 s. optB88-vdW is close kin to rev-vdW-DF2, and RPBE has no dispersion, which can give a molecule a false barrier to landing. The model has only the film's own surface and buries free carbon only where a quantity says so, so it can miss the decomposition that ends a real window. It assumes that by-products never return, so that an uphill cycle can run, that a dose of Si or B limits itself, and that just one layer of a compound film can react in a cycle, and mixes freely. It also assumes that H and a co-reactant's own species don't crowd the precursor's, though in DFT's layers they do. Many windows rest on that, so a note gives rev-vdW-DF2's value with shared crowding where it differs. Each cycle has its own list of steps, whose choice can change a carbon-bearing precursor's growth hundreds of times, and decide whether there is any. A full layer can jam, since a step's products need their whole size in it, which can give a false lack of growth. Growth counts as the film's where it's near its composition, the precursor doesn't go on depositing with its residues, and no one foreign solid stays favoured, with over one atom a nm² of its foreign elements on the face, through all the doses (in unlimited growth, the precursor's) of the last cycle, or of most of the last ones where they swing. One usually is after some dose, so a real film may be impure. Growth doesn't count as self-limited where a longer dose of the precursor, or of a co-reactant with Al or Zn, was found to raise the deposit steeply, to several layers. All four functionals put every checked deposition from a halide, a carbonyl or RuO4 too far uphill, by about half of its enthalpy's mean size, so a lack of growth, or etching, may be false even where they agree. This model missed our pass mark against published processes (70% of each outcome right, and temperatures within 50 K, better than guessing their median and 75% in order). So did an earlier version, whose cases guided its changes. It ran at its own doses, on flat faces, and is fitted to no case, but wasn't built blind to any. Growth counted, self-limited or not, at any temperature that the paper tried, unless one foreign solid stayed favoured. The figures are rev-vdW-DF2's. Its new cases are too few for a pass. Of 6 processes that grew the metal, it grew it in 3, but all of those are just old cases with one more dose. In 6 that grew an oxide or a nitride, it grew no metal, but nothing else either. For 7 precursors, its temperatures of decomposition were a mean 219 K from the published ones (42% of the absolute temperature; +162 K with its sign), or 120 K (23%; +40 K) if their carbon can become graphite, against 85 K for guessing their median. Many of the published ones are only upper bounds, and one is disputed. On the old cases, which are no test of the changes, it grew the metal in 19 of the 24 that did (RPBE in 4, and rev-vdW-DF2 in 2 if every adsorbate crowds every other), and wrongly in 3 of the 11 that didn't. It was off by 78 K (16%; +58 K) in 18 lowest reported temperatures of growth, against 47 K for guessing, and by 267 K (50%; +255 K) in 8 of decomposition, or 126 K (24%; +37 K) with graphite, against 86 K. Temperatures outside 50 to 650 °C count as those ends, and without graphite 9 of the 15 precursors didn't decompose below 650 °C. Most of the processes that grew the metal burn the ligands of Ru, Rh or Ir, and none confirms the model's growth from a chloride, or of a silicide or an aluminide. The model also missed our pass mark on published processes for Co, Cu, Ni, Pt, W and four nitrides, with no silicide or aluminide among them. They were listed beforehand, but the model was then changed after runs on closely related cycles, and a few weren't calculated. In rev-vdW-DF2 it grew the metal in 13 of 15 that did (7 if every adsorbate crowds every other, and 4 in RPBE), though two of those were only a Cu precursor's own decomposition. The count stayed at 13 until more of nitrogen's steps were added, which made it 14, but that came after these results had been seen, so the gain is no test. It grew the metal in just 2 of 12 more that had been set aside as poorer tests. It grew a conducting nitride in 2 of 10 that did, and only from 450 °C. Of 28 that gave an oxide, another nitride or nothing, it wrongly grew the conductor in 11 (4 with that crowding), and nothing in 14. With O₂ or O₃ as the only co-reactant, all 12 processes of Co, Cu, Ni and W really gave oxides, but it gave the metal in 7. It was off by a mean 122 K (23% of the absolute temperature; +89 K with its sign) in 11 lowest reported temperatures of growth, most of all on the nitrides, against 79 K for guessing their median. In 11 temperatures of decomposition, many only bounds and none on Cu or Ni, it was off by 264 K (51%; +264 K), or 135 K (26%; +84 K) with graphite, against 66 K. Those figures count as 650 °C the 2 that didn't grow below that, and the 7 that didn't decompose (1 with graphite)."], "members": [{"member": "Ru(C2H5)Cp(CO)2", "note": "In the model all sites are alike, and each fragment and top has the best place that was found, so on this face every site can act as the step's edge, and the terraces have no paths of their own. As the precursor lands, a ligand already lets go of much of its hold on the metal, so its binding includes that, and its first barriers aren't those of the whole molecule. Whether a search finds such a form is partly chance, and can make similar precursors' binding differ by over 2 eV. The precursor's carbon has no sink in the model's main runs, so any that stays shuts the face, and limits the growth by assumption. A lack of deposition by the precursor alone, or a window's upper end, is therefore no sign that it's stable. In the other limit, if its carbon can also become graphite with no barrier, which may be too easy, the precursor alone first goes on depositing at 300 °C in rev-vdW-DF2. Only bare C atoms and chains become graphite, so any other fragments can jam the face, and delay that by over 100 K.", "rev-vdW-DF2": 573.0, "r²SCAN+rVV10": 623.0, "optB88-vdW": 573.0}, {"member": "Ru(C6H6)(chd)", "note": "In the model all sites are alike, and each fragment and top has the best place that was found, so on this face every site can act as the step's edge, and the terraces have no paths of their own. As the precursor lands, a ligand already lets go of much of its hold on the metal, so its binding includes that, and its first barriers aren't those of the whole molecule. Whether a search finds such a form is partly chance, and can make similar precursors' binding differ by over 2 eV. The precursor's carbon has no sink in the model's main runs, so any that stays shuts the face, and limits the growth by assumption. A lack of deposition by the precursor alone, or a window's upper end, is therefore no sign that it's stable. In the other limit, if its carbon can also become graphite with no barrier, which may be too easy, the precursor alone first goes on depositing at 300 °C in rev-vdW-DF2. Only bare C atoms and chains become graphite, so any other fragments can jam the face, and delay that by over 100 K.", "rev-vdW-DF2": 573.0, "r²SCAN+rVV10": 623.0, "optB88-vdW": 573.0, "RPBE": 498.0}, {"member": "Ru(CH2CHCHCH2)(PhEt)", "note": "No temperature can be given in r²SCAN+rVV10. With shared crowding, 423 K. In the model all sites are alike, and each fragment and top has the best place that was found, so on this face every site can act as the step's edge, and the terraces have no paths of their own. As the precursor lands, a ligand already lets go of much of its hold on the metal, so its binding includes that, and its first barriers aren't those of the whole molecule. Whether a search finds such a form is partly chance, and can make similar precursors' binding differ by over 2 eV. The precursor's carbon has no sink in the model's main runs, so any that stays shuts the face, and limits the growth by assumption. A lack of deposition by the precursor alone, or a window's upper end, is therefore no sign that it's stable. In the other limit, if its carbon can also become graphite with no barrier, which may be too easy, the precursor alone first goes on depositing at 625 °C in rev-vdW-DF2. Only bare C atoms and chains become graphite, so any other fragments can jam the face, and delay that by over 100 K.", "rev-vdW-DF2": 898.0, "optB88-vdW": 473.0, "RPBE": 473.0}, {"member": "Ru(EtCp)(dmpd)", "note": "In the model all sites are alike, and each fragment and top has the best place that was found, so on this face every site can act as the step's edge, and the terraces have no paths of their own. As the precursor lands, a ligand already lets go of much of its hold on the metal, so its binding includes that, and its first barriers aren't those of the whole molecule. Whether a search finds such a form is partly chance, and can make similar precursors' binding differ by over 2 eV. The precursor's carbon has no sink in the model's main runs, so any that stays shuts the face, and limits the growth by assumption. A lack of deposition by the precursor alone, or a window's upper end, is therefore no sign that it's stable. In the other limit, if its carbon can also become graphite with no barrier, which may be too easy, the precursor alone first goes on depositing at 275 °C in rev-vdW-DF2. Only bare C atoms and chains become graphite, so any other fragments can jam the face, and delay that by over 100 K.", "optB88-vdW": 573.0}, {"member": "Ru(EtCp)2", "note": "In the model all sites are alike, and each fragment and top has the best place that was found, so on this face every site can act as the step's edge, and the terraces have no paths of their own. As the precursor lands, a ligand already lets go of much of its hold on the metal, so its binding includes that, and its first barriers aren't those of the whole molecule. Whether a search finds such a form is partly chance, and can make similar precursors' binding differ by over 2 eV. The precursor's carbon has no sink in the model's main runs, so any that stays shuts the face, and limits the growth by assumption. A lack of deposition by the precursor alone, or a window's upper end, is therefore no sign that it's stable. In the other limit, if its carbon can also become graphite with no barrier, which may be too easy, the precursor alone first goes on depositing at 300 °C in rev-vdW-DF2. Only bare C atoms and chains become graphite, so any other fragments can jam the face, and delay that by over 100 K.", "rev-vdW-DF2": 573.0, "r²SCAN+rVV10": 623.0, "optB88-vdW": 573.0, "RPBE": 773.0}, {"member": "Ru(Me-amd)2(CO)2", "note": "With shared crowding, 348 K. In the model all sites are alike, and each fragment and top has the best place that was found, so on this face every site can act as the step's edge, and the terraces have no paths of their own. As the precursor lands, a ligand already lets go of much of its hold on the metal, so its binding includes that, and its first barriers aren't those of the whole molecule. Whether a search finds such a form is partly chance, and can make similar precursors' binding differ by over 2 eV. The precursor's carbon has no sink in the model's main runs, so any that stays shuts the face, and limits the growth by assumption. A lack of deposition by the precursor alone, or a window's upper end, is therefore no sign that it's stable. Only bare C atoms and chains become graphite, so any other fragments can jam the face, and delay that by over 100 K.", "r²SCAN+rVV10": 423.0}, {"member": "Ru(PhEt)(chd)", "note": "At 275 °C in rev-vdW-DF2 the deposit rises in step with the precursor's dose, though the precursor alone deposits almost nothing. That run has only the shared steps, and may crowd the precursor's own O, N or Si differently, so either result may be false. In the model all sites are alike, and each fragment and top has the best place that was found, so on this face every site can act as the step's edge, and the terraces have no paths of their own. As the precursor lands, a ligand already lets go of much of its hold on the metal, so its binding includes that, and its first barriers aren't those of the whole molecule. Whether a search finds such a form is partly chance, and can make similar precursors' binding differ by over 2 eV. The precursor's carbon has no sink in the model's main runs, so any that stays shuts the face, and limits the growth by assumption. A lack of deposition by the precursor alone, or a window's upper end, is therefore no sign that it's stable. In the other limit, if its carbon can also become graphite with no barrier, which may be too easy, the precursor alone first goes on depositing at 275 °C in rev-vdW-DF2. Only bare C atoms and chains become graphite, so any other fragments can jam the face, and delay that by over 100 K.", "optB88-vdW": 423.0, "RPBE": 473.0}, {"member": "Ru(acac)2(CO)2", "note": "No temperature can be given in RPBE. In the model all sites are alike, and each fragment and top has the best place that was found, so on this face every site can act as the step's edge, and the terraces have no paths of their own. The precursor's carbon has no sink in the model's main runs, so any that stays shuts the face, and limits the growth by assumption. A lack of deposition by the precursor alone, or a window's upper end, is therefore no sign that it's stable. Only bare C atoms and chains become graphite, so any other fragments can jam the face, and delay that by over 100 K.", "rev-vdW-DF2": 523.0, "optB88-vdW": 523.0}, {"member": "Ru(acac)3", "note": "No temperature can be given in RPBE. In the model all sites are alike, and each fragment and top has the best place that was found, so on this face every site can act as the step's edge, and the terraces have no paths of their own. As the precursor lands, a ligand already lets go of much of its hold on the metal, so its binding includes that, and its first barriers aren't those of the whole molecule. Whether a search finds such a form is partly chance, and can make similar precursors' binding differ by over 2 eV. The precursor's carbon has no sink in the model's main runs, so any that stays shuts the face, and limits the growth by assumption. A lack of deposition by the precursor alone, or a window's upper end, is therefore no sign that it's stable. Only bare C atoms and chains become graphite, so any other fragments can jam the face, and delay that by over 100 K.", "rev-vdW-DF2": 523.0, "optB88-vdW": 523.0}, {"member": "Ru(chd)(CO)3", "note": "Perhaps lower in rev-vdW-DF2, optB88-vdW and RPBE. In the model all sites are alike, and each fragment and top has the best place that was found, so on this face every site can act as the step's edge, and the terraces have no paths of their own. As the precursor lands, a ligand already lets go of much of its hold on the metal, so its binding includes that, and its first barriers aren't those of the whole molecule. Whether a search finds such a form is partly chance, and can make similar precursors' binding differ by over 2 eV. The precursor's carbon has no sink in the model's main runs, so any that stays shuts the face, and limits the growth by assumption. A lack of deposition by the precursor alone, or a window's upper end, is therefore no sign that it's stable. In the other limit, if its carbon can also become graphite with no barrier, which may be too easy, the precursor alone first goes on depositing at 50 °C in rev-vdW-DF2. Only bare C atoms and chains become graphite, so any other fragments can jam the face, and delay that by over 100 K.", "r²SCAN+rVV10": 348.0}, {"member": "Ru(cymene)(chd)", "note": "With shared crowding, 423 K. In the model all sites are alike, and each fragment and top has the best place that was found, so on this face every site can act as the step's edge, and the terraces have no paths of their own. As the precursor lands, a ligand already lets go of much of its hold on the metal, so its binding includes that, and its first barriers aren't those of the whole molecule. Whether a search finds such a form is partly chance, and can make similar precursors' binding differ by over 2 eV. The precursor's carbon has no sink in the model's main runs, so any that stays shuts the face, and limits the growth by assumption. A lack of deposition by the precursor alone, or a window's upper end, is therefore no sign that it's stable. Only bare C atoms and chains become graphite, so any other fragments can jam the face, and delay that by over 100 K.", "rev-vdW-DF2": 498.0}, {"member": "Ru(dmbd)(CO)3", "note": "In the model all sites are alike, and each fragment and top has the best place that was found, so on this face every site can act as the step's edge, and the terraces have no paths of their own. As the precursor lands, a ligand already lets go of much of its hold on the metal, so its binding includes that, and its first barriers aren't those of the whole molecule. Whether a search finds such a form is partly chance, and can make similar precursors' binding differ by over 2 eV. The precursor's carbon has no sink in the model's main runs, so any that stays shuts the face, and limits the growth by assumption. A lack of deposition by the precursor alone, or a window's upper end, is therefore no sign that it's stable. Only bare C atoms and chains become graphite, so any other fragments can jam the face, and delay that by over 100 K.", "rev-vdW-DF2": 473.0, "r²SCAN+rVV10": 498.0, "optB88-vdW": 473.0, "RPBE": 473.0}, {"member": "Ru(dmpd)2", "note": "In the model all sites are alike, and each fragment and top has the best place that was found, so on this face every site can act as the step's edge, and the terraces have no paths of their own. As the precursor lands, a ligand already lets go of much of its hold on the metal, so its binding includes that, and its first barriers aren't those of the whole molecule. Whether a search finds such a form is partly chance, and can make similar precursors' binding differ by over 2 eV. The precursor's carbon has no sink in the model's main runs, so any that stays shuts the face, and limits the growth by assumption. A lack of deposition by the precursor alone, or a window's upper end, is therefore no sign that it's stable. Only bare C atoms and chains become graphite, so any other fragments can jam the face, and delay that by over 100 K.", "r²SCAN+rVV10": 498.0, "optB88-vdW": 473.0, "RPBE": 473.0}, {"member": "Ru(tmm)(CO)3", "note": "With shared crowding, 473 K. In the model all sites are alike, and each fragment and top has the best place that was found, so on this face every site can act as the step's edge, and the terraces have no paths of their own. As the precursor lands, a ligand already lets go of much of its hold on the metal, so its binding includes that, and its first barriers aren't those of the whole molecule. Whether a search finds such a form is partly chance, and can make similar precursors' binding differ by over 2 eV. The precursor's carbon has no sink in the model's main runs, so any that stays shuts the face, and limits the growth by assumption. A lack of deposition by the precursor alone, or a window's upper end, is therefore no sign that it's stable. Only bare C atoms and chains become graphite, so any other fragments can jam the face, and delay that by over 100 K.", "r²SCAN+rVV10": 423.0}, {"member": "RuCp2", "note": "In the model all sites are alike, and each fragment and top has the best place that was found, so on this face every site can act as the step's edge, and the terraces have no paths of their own. As the precursor lands, a ligand already lets go of much of its hold on the metal, so its binding includes that, and its first barriers aren't those of the whole molecule. Whether a search finds such a form is partly chance, and can make similar precursors' binding differ by over 2 eV. The precursor's carbon has no sink in the model's main runs, so any that stays shuts the face, and limits the growth by assumption. A lack of deposition by the precursor alone, or a window's upper end, is therefore no sign that it's stable. In the other limit, if its carbon can also become graphite with no barrier, which may be too easy, the precursor alone first goes on depositing at 300 °C in rev-vdW-DF2. Only bare C atoms and chains become graphite, so any other fragments can jam the face, and delay that by over 100 K.", "rev-vdW-DF2": 573.0, "r²SCAN+rVV10": 623.0, "optB88-vdW": 573.0, "RPBE": 573.0}]}, {"quantity": "the width of the film's window of self-limited growth up to 400 °C, in K (25 for each temperature in it)", "methods_and_checks": ["Our own mean-field simulations of thermal ALD on one face of the film, every 25 °C from 50 to 650 °C, with rate constants from plane-wave DFT: rev-vdW-DF2's structures and vibrations, and each functional's single points. Doses are 10 Pa of the precursor for 2 s and 100 Pa of each co-reactant for 10 s. optB88-vdW is close kin to rev-vdW-DF2, and RPBE has no dispersion, which can give a molecule a false barrier to landing. The model has only the film's own surface and buries free carbon only where a quantity says so, so it can miss the decomposition that ends a real window. It assumes that by-products never return, so that an uphill cycle can run, that a dose of Si or B limits itself, and that just one layer of a compound film can react in a cycle, and mixes freely. It also assumes that H and a co-reactant's own species don't crowd the precursor's, though in DFT's layers they do. Many windows rest on that, so a note gives rev-vdW-DF2's value with shared crowding where it differs. Each cycle has its own list of steps, whose choice can change a carbon-bearing precursor's growth hundreds of times, and decide whether there is any. A full layer can jam, since a step's products need their whole size in it, which can give a false lack of growth. Growth counts as the film's where it's near its composition, the precursor doesn't go on depositing with its residues, and no one foreign solid stays favoured, with over one atom a nm² of its foreign elements on the face, through all the doses (in unlimited growth, the precursor's) of the last cycle, or of most of the last ones where they swing. One usually is after some dose, so a real film may be impure. Growth doesn't count as self-limited where a longer dose of the precursor, or of a co-reactant with Al or Zn, was found to raise the deposit steeply, to several layers. All four functionals put every checked deposition from a halide, a carbonyl or RuO4 too far uphill, by about half of its enthalpy's mean size, so a lack of growth, or etching, may be false even where they agree. This model missed our pass mark against published processes (70% of each outcome right, and temperatures within 50 K, better than guessing their median and 75% in order). So did an earlier version, whose cases guided its changes. It ran at its own doses, on flat faces, and is fitted to no case, but wasn't built blind to any. Growth counted, self-limited or not, at any temperature that the paper tried, unless one foreign solid stayed favoured. The figures are rev-vdW-DF2's. Its new cases are too few for a pass. Of 6 processes that grew the metal, it grew it in 3, but all of those are just old cases with one more dose. In 6 that grew an oxide or a nitride, it grew no metal, but nothing else either. For 7 precursors, its temperatures of decomposition were a mean 219 K from the published ones (42% of the absolute temperature; +162 K with its sign), or 120 K (23%; +40 K) if their carbon can become graphite, against 85 K for guessing their median. Many of the published ones are only upper bounds, and one is disputed. On the old cases, which are no test of the changes, it grew the metal in 19 of the 24 that did (RPBE in 4, and rev-vdW-DF2 in 2 if every adsorbate crowds every other), and wrongly in 3 of the 11 that didn't. It was off by 78 K (16%; +58 K) in 18 lowest reported temperatures of growth, against 47 K for guessing, and by 267 K (50%; +255 K) in 8 of decomposition, or 126 K (24%; +37 K) with graphite, against 86 K. Temperatures outside 50 to 650 °C count as those ends, and without graphite 9 of the 15 precursors didn't decompose below 650 °C. Most of the processes that grew the metal burn the ligands of Ru, Rh or Ir, and none confirms the model's growth from a chloride, or of a silicide or an aluminide. The model also missed our pass mark on published processes for Co, Cu, Ni, Pt, W and four nitrides, with no silicide or aluminide among them. They were listed beforehand, but the model was then changed after runs on closely related cycles, and a few weren't calculated. In rev-vdW-DF2 it grew the metal in 13 of 15 that did (7 if every adsorbate crowds every other, and 4 in RPBE), though two of those were only a Cu precursor's own decomposition. The count stayed at 13 until more of nitrogen's steps were added, which made it 14, but that came after these results had been seen, so the gain is no test. It grew the metal in just 2 of 12 more that had been set aside as poorer tests. It grew a conducting nitride in 2 of 10 that did, and only from 450 °C. Of 28 that gave an oxide, another nitride or nothing, it wrongly grew the conductor in 11 (4 with that crowding), and nothing in 14. With O₂ or O₃ as the only co-reactant, all 12 processes of Co, Cu, Ni and W really gave oxides, but it gave the metal in 7. It was off by a mean 122 K (23% of the absolute temperature; +89 K with its sign) in 11 lowest reported temperatures of growth, most of all on the nitrides, against 79 K for guessing their median. In 11 temperatures of decomposition, many only bounds and none on Cu or Ni, it was off by 264 K (51%; +264 K), or 135 K (26%; +84 K) with graphite, against 66 K. Those figures count as 650 °C the 2 that didn't grow below that, and the 7 that didn't decompose (1 with graphite)."], "members": [{"member": "Ru(C2H5)Cp(CO)2", "note": "With shared crowding, 25 K. The precursor's own deposition leaves 100 K of rev-vdW-DF2's window if its carbon can also become graphite with no barrier. At 300 °C rev-vdW-DF2 favours solid C after Ru(C2H5)Cp(CO)2, by 0.07 eV an atom; and RuO2 after H2O, by 0.13 eV an atom. The model keeps such atoms on top, for another dose to remove, so a real film may be less pure, or that solid. In the model all sites are alike, and each fragment and top has the best place that was found, so on this face every site can act as the step's edge, and the terraces have no paths of their own. As the precursor lands, a ligand already lets go of much of its hold on the metal, so its binding includes that, and its first barriers aren't those of the whole molecule. Whether a search finds such a form is partly chance, and can make similar precursors' binding differ by over 2 eV. The precursor's carbon has no sink in the model's main runs, so any that stays shuts the face, and limits the growth by assumption. A lack of deposition by the precursor alone, or a window's upper end, is therefore no sign that it's stable. In the other limit, if its carbon can also become graphite with no barrier, which may be too easy, the precursor alone first goes on depositing at 300 °C in rev-vdW-DF2. Only bare C atoms and chains become graphite, so any other fragments can jam the face, and delay that by over 100 K.", "rev-vdW-DF2": 225.0, "optB88-vdW": 225.0, "RPBE": 100.0}, {"member": "Ru(C6H6)(chd)", "note": "At 300 °C rev-vdW-DF2 favours solid RuO2 after H2O, by 0.13 eV an atom. The model keeps such atoms on top, for another dose to remove, so a real film may be less pure, or that solid. In the model all sites are alike, and each fragment and top has the best place that was found, so on this face every site can act as the step's edge, and the terraces have no paths of their own. As the precursor lands, a ligand already lets go of much of its hold on the metal, so its binding includes that, and its first barriers aren't those of the whole molecule. Whether a search finds such a form is partly chance, and can make similar precursors' binding differ by over 2 eV. The precursor's carbon has no sink in the model's main runs, so any that stays shuts the face, and limits the growth by assumption. A lack of deposition by the precursor alone, or a window's upper end, is therefore no sign that it's stable. In the other limit, if its carbon can also become graphite with no barrier, which may be too easy, the precursor alone first goes on depositing at 300 °C in rev-vdW-DF2. Only bare C atoms and chains become graphite, so any other fragments can jam the face, and delay that by over 100 K. Growth counts as self-limited at 475 to 650 °C in rev-vdW-DF2; 500 to 650 °C in r²SCAN+rVV10; 425 to 650 °C in optB88-vdW; 650 °C in RPBE, though it's unlimited at a lower temperature. Only thresholds tell the two apart, so it may still rise in step with the dose.", "rev-vdW-DF2": 50.0, "optB88-vdW": 25.0, "RPBE": 175.0}, {"member": "Ru(CH2CHCHCH2)(PhEt)", "note": "With shared crowding, 0 K. At 300 °C rev-vdW-DF2 favours solid C after Ru(CH2CHCHCH2)(PhEt), by 0.07 eV an atom; and RuO2 after H2O, by 0.13 eV an atom. The model keeps such atoms on top, for another dose to remove, so a real film may be less pure, or that solid. In the model all sites are alike, and each fragment and top has the best place that was found, so on this face every site can act as the step's edge, and the terraces have no paths of their own. As the precursor lands, a ligand already lets go of much of its hold on the metal, so its binding includes that, and its first barriers aren't those of the whole molecule. Whether a search finds such a form is partly chance, and can make similar precursors' binding differ by over 2 eV. The precursor's carbon has no sink in the model's main runs, so any that stays shuts the face, and limits the growth by assumption. A lack of deposition by the precursor alone, or a window's upper end, is therefore no sign that it's stable. In the other limit, if its carbon can also become graphite with no barrier, which may be too easy, the precursor alone first goes on depositing at 625 °C in rev-vdW-DF2. Only bare C atoms and chains become graphite, so any other fragments can jam the face, and delay that by over 100 K.", "rev-vdW-DF2": 225.0, "optB88-vdW": 250.0, "RPBE": 100.0}, {"member": "Ru(EtCp)(dmpd)", "note": "With shared crowding, 50 K. The precursor's own deposition leaves 75 K of rev-vdW-DF2's window if its carbon can also become graphite with no barrier. At 325 °C rev-vdW-DF2 favours solid C after Ru(EtCp)(dmpd), by 0.04 eV an atom; and RuO2 after H2O, by 0.15 eV an atom. The model keeps such atoms on top, for another dose to remove, so a real film may be less pure, or that solid. In the model all sites are alike, and each fragment and top has the best place that was found, so on this face every site can act as the step's edge, and the terraces have no paths of their own. As the precursor lands, a ligand already lets go of much of its hold on the metal, so its binding includes that, and its first barriers aren't those of the whole molecule. Whether a search finds such a form is partly chance, and can make similar precursors' binding differ by over 2 eV. The precursor's carbon has no sink in the model's main runs, so any that stays shuts the face, and limits the growth by assumption. A lack of deposition by the precursor alone, or a window's upper end, is therefore no sign that it's stable. In the other limit, if its carbon can also become graphite with no barrier, which may be too easy, the precursor alone first goes on depositing at 275 °C in rev-vdW-DF2. Only bare C atoms and chains become graphite, so any other fragments can jam the face, and delay that by over 100 K.", "rev-vdW-DF2": 200.0, "optB88-vdW": 200.0, "RPBE": 100.0}, {"member": "Ru(EtCp)2", "note": "With shared crowding, 0 K. The precursor's own deposition leaves 75 K of rev-vdW-DF2's window if its carbon can also become graphite with no barrier. At 325 °C rev-vdW-DF2 favours solid RuO2 after H2O, by 0.15 eV an atom. The model keeps such atoms on top, for another dose to remove, so a real film may be less pure, or that solid. In the model all sites are alike, and each fragment and top has the best place that was found, so on this face every site can act as the step's edge, and the terraces have no paths of their own. As the precursor lands, a ligand already lets go of much of its hold on the metal, so its binding includes that, and its first barriers aren't those of the whole molecule. Whether a search finds such a form is partly chance, and can make similar precursors' binding differ by over 2 eV. The precursor's carbon has no sink in the model's main runs, so any that stays shuts the face, and limits the growth by assumption. A lack of deposition by the precursor alone, or a window's upper end, is therefore no sign that it's stable. In the other limit, if its carbon can also become graphite with no barrier, which may be too easy, the precursor alone first goes on depositing at 300 °C in rev-vdW-DF2. Only bare C atoms and chains become graphite, so any other fragments can jam the face, and delay that by over 100 K.", "rev-vdW-DF2": 200.0, "optB88-vdW": 200.0, "RPBE": 25.0}, {"member": "Ru(Me-amd)2(CO)2", "note": "With shared crowding, 25 K. The precursor's own deposition leaves 0 K of rev-vdW-DF2's window if its carbon can also become graphite with no barrier. At 275 °C rev-vdW-DF2 favours solid RuO2 after H2O, by 0.11 eV an atom. The model keeps such atoms on top, for another dose to remove, so a real film may be less pure, or that solid. In the model all sites are alike, and each fragment and top has the best place that was found, so on this face every site can act as the step's edge, and the terraces have no paths of their own. As the precursor lands, a ligand already lets go of much of its hold on the metal, so its binding includes that, and its first barriers aren't those of the whole molecule. Whether a search finds such a form is partly chance, and can make similar precursors' binding differ by over 2 eV. The precursor's carbon has no sink in the model's main runs, so any that stays shuts the face, and limits the growth by assumption. A lack of deposition by the precursor alone, or a window's upper end, is therefore no sign that it's stable. Only bare C atoms and chains become graphite, so any other fragments can jam the face, and delay that by over 100 K. Only thresholds tell the two apart, so it may still rise in step with the dose. Such swings need the model's uniform layer, and may not be real.", "rev-vdW-DF2": 275.0, "optB88-vdW": 200.0, "RPBE": 75.0}, {"member": "Ru(PhEt)(chd)", "note": "With shared crowding, 0 K. At 275 °C rev-vdW-DF2 favours solid RuO2 after H2O, by 0.12 eV an atom. The model keeps such atoms on top, for another dose to remove, so a real film may be less pure, or that solid. At 275 °C in rev-vdW-DF2 the deposit rises in step with the precursor's dose, though the precursor alone deposits almost nothing. That run has only the shared steps, and may crowd the precursor's own O, N or Si differently, so either result may be false. In the model all sites are alike, and each fragment and top has the best place that was found, so on this face every site can act as the step's edge, and the terraces have no paths of their own. As the precursor lands, a ligand already lets go of much of its hold on the metal, so its binding includes that, and its first barriers aren't those of the whole molecule. Whether a search finds such a form is partly chance, and can make similar precursors' binding differ by over 2 eV. The precursor's carbon has no sink in the model's main runs, so any that stays shuts the face, and limits the growth by assumption. A lack of deposition by the precursor alone, or a window's upper end, is therefore no sign that it's stable. In the other limit, if its carbon can also become graphite with no barrier, which may be too easy, the precursor alone first goes on depositing at 275 °C in rev-vdW-DF2. Only bare C atoms and chains become graphite, so any other fragments can jam the face, and delay that by over 100 K. Such swings need the model's uniform layer, and may not be real.", "rev-vdW-DF2": 25.0, "optB88-vdW": 0.0, "RPBE": 0.0}, {"member": "Ru(acac)2(CO)2", "note": "With shared crowding, 25 K. The precursor's own deposition leaves 75 K of rev-vdW-DF2's window if its carbon can also become graphite with no barrier. At 300 °C rev-vdW-DF2 favours solid C after Ru(acac)2(CO)2, by 0.56 eV an atom; and RuO2 after H2O, by 0.13 eV an atom. The model keeps such atoms on top, for another dose to remove, so a real film may be less pure, or that solid. In the model all sites are alike, and each fragment and top has the best place that was found, so on this face every site can act as the step's edge, and the terraces have no paths of their own. The precursor's carbon has no sink in the model's main runs, so any that stays shuts the face, and limits the growth by assumption. A lack of deposition by the precursor alone, or a window's upper end, is therefore no sign that it's stable. Only bare C atoms and chains become graphite, so any other fragments can jam the face, and delay that by over 100 K. At 75 °C in r²SCAN+rVV10 the cycles don't settle, but swing, and their mean is given. Such swings need the model's uniform layer, and may not be real.", "rev-vdW-DF2": 225.0, "optB88-vdW": 200.0, "RPBE": 225.0}, {"member": "Ru(acac)3", "note": "With shared crowding, 25 K. The precursor's own deposition leaves 75 K of rev-vdW-DF2's window if its carbon can also become graphite with no barrier. At 300 °C rev-vdW-DF2 favours solid C after Ru(acac)3, by 0.57 eV an atom; and RuO2 after H2O, by 0.13 eV an atom. The model keeps such atoms on top, for another dose to remove, so a real film may be less pure, or that solid. In the model all sites are alike, and each fragment and top has the best place that was found, so on this face every site can act as the step's edge, and the terraces have no paths of their own. As the precursor lands, a ligand already lets go of much of its hold on the metal, so its binding includes that, and its first barriers aren't those of the whole molecule. Whether a search finds such a form is partly chance, and can make similar precursors' binding differ by over 2 eV. The precursor's carbon has no sink in the model's main runs, so any that stays shuts the face, and limits the growth by assumption. A lack of deposition by the precursor alone, or a window's upper end, is therefore no sign that it's stable. Only bare C atoms and chains become graphite, so any other fragments can jam the face, and delay that by over 100 K.", "rev-vdW-DF2": 225.0, "optB88-vdW": 200.0, "RPBE": 250.0}, {"member": "Ru(chd)(CO)3", "note": "In the model all sites are alike, and each fragment and top has the best place that was found, so on this face every site can act as the step's edge, and the terraces have no paths of their own. As the precursor lands, a ligand already lets go of much of its hold on the metal, so its binding includes that, and its first barriers aren't those of the whole molecule. Whether a search finds such a form is partly chance, and can make similar precursors' binding differ by over 2 eV. The precursor's carbon has no sink in the model's main runs, so any that stays shuts the face, and limits the growth by assumption. A lack of deposition by the precursor alone, or a window's upper end, is therefore no sign that it's stable. In the other limit, if its carbon can also become graphite with no barrier, which may be too easy, the precursor alone first goes on depositing at 50 °C in rev-vdW-DF2. Only bare C atoms and chains become graphite, so any other fragments can jam the face, and delay that by over 100 K. ", "rev-vdW-DF2": 0.0, "optB88-vdW": 0.0, "RPBE": 0.0}, {"member": "Ru(cymene)(chd)", "note": "With shared crowding, 0 K. The precursor's own deposition leaves 50 K of rev-vdW-DF2's window if its carbon can also become graphite with no barrier. At 275 °C rev-vdW-DF2 favours solid RuO2 after H2O, by 0.12 eV an atom. The model keeps such atoms on top, for another dose to remove, so a real film may be less pure, or that solid. In the model all sites are alike, and each fragment and top has the best place that was found, so on this face every site can act as the step's edge, and the terraces have no paths of their own. As the precursor lands, a ligand already lets go of much of its hold on the metal, so its binding includes that, and its first barriers aren't those of the whole molecule. Whether a search finds such a form is partly chance, and can make similar precursors' binding differ by over 2 eV. The precursor's carbon has no sink in the model's main runs, so any that stays shuts the face, and limits the growth by assumption. A lack of deposition by the precursor alone, or a window's upper end, is therefore no sign that it's stable. Only bare C atoms and chains become graphite, so any other fragments can jam the face, and delay that by over 100 K. A functional was run so long at one temperature at most, so growth may start late at others too.", "rev-vdW-DF2": 175.0, "optB88-vdW": 0.0, "RPBE": 0.0}, {"member": "Ru(dmbd)(CO)3", "note": "With shared crowding, 25 K. The precursor's own deposition leaves 0 K of rev-vdW-DF2's window if its carbon can also become graphite with no barrier. At 300 °C rev-vdW-DF2 favours solid C after Ru(dmbd)(CO)3, by 0.77 eV an atom; and RuO2 after H2O, by 0.13 eV an atom. The model keeps such atoms on top, for another dose to remove, so a real film may be less pure, or that solid. In the model all sites are alike, and each fragment and top has the best place that was found, so on this face every site can act as the step's edge, and the terraces have no paths of their own. As the precursor lands, a ligand already lets go of much of its hold on the metal, so its binding includes that, and its first barriers aren't those of the whole molecule. Whether a search finds such a form is partly chance, and can make similar precursors' binding differ by over 2 eV. The precursor's carbon has no sink in the model's main runs, so any that stays shuts the face, and limits the growth by assumption. A lack of deposition by the precursor alone, or a window's upper end, is therefore no sign that it's stable. Only bare C atoms and chains become graphite, so any other fragments can jam the face, and delay that by over 100 K.", "rev-vdW-DF2": 225.0, "optB88-vdW": 225.0, "RPBE": 125.0}, {"member": "Ru(dmpd)2", "note": "With shared crowding, 25 K. The precursor's own deposition leaves 0 K of rev-vdW-DF2's window if its carbon can also become graphite with no barrier. At 300 °C rev-vdW-DF2 favours solid C after Ru(dmpd)2, by 0.64 eV an atom; and RuO2 after H2O, by 0.13 eV an atom. The model keeps such atoms on top, for another dose to remove, so a real film may be less pure, or that solid. In the model all sites are alike, and each fragment and top has the best place that was found, so on this face every site can act as the step's edge, and the terraces have no paths of their own. As the precursor lands, a ligand already lets go of much of its hold on the metal, so its binding includes that, and its first barriers aren't those of the whole molecule. Whether a search finds such a form is partly chance, and can make similar precursors' binding differ by over 2 eV. The precursor's carbon has no sink in the model's main runs, so any that stays shuts the face, and limits the growth by assumption. A lack of deposition by the precursor alone, or a window's upper end, is therefore no sign that it's stable. Only bare C atoms and chains become graphite, so any other fragments can jam the face, and delay that by over 100 K.", "rev-vdW-DF2": 225.0, "optB88-vdW": 250.0, "RPBE": 100.0}, {"member": "Ru(tmm)(CO)3", "note": "With shared crowding, 25 K. The precursor's own deposition leaves 0 K of rev-vdW-DF2's window if its carbon can also become graphite with no barrier. At 300 °C rev-vdW-DF2 favours solid C after Ru(tmm)(CO)3, by 0.84 eV an atom; and RuO2 after H2O, by 0.13 eV an atom. The model keeps such atoms on top, for another dose to remove, so a real film may be less pure, or that solid. In the model all sites are alike, and each fragment and top has the best place that was found, so on this face every site can act as the step's edge, and the terraces have no paths of their own. As the precursor lands, a ligand already lets go of much of its hold on the metal, so its binding includes that, and its first barriers aren't those of the whole molecule. Whether a search finds such a form is partly chance, and can make similar precursors' binding differ by over 2 eV. The precursor's carbon has no sink in the model's main runs, so any that stays shuts the face, and limits the growth by assumption. A lack of deposition by the precursor alone, or a window's upper end, is therefore no sign that it's stable. Only bare C atoms and chains become graphite, so any other fragments can jam the face, and delay that by over 100 K.", "rev-vdW-DF2": 250.0, "optB88-vdW": 250.0, "RPBE": 150.0}, {"member": "RuCp2", "note": "With shared crowding, 0 K. The precursor's own deposition leaves 75 K of rev-vdW-DF2's window if its carbon can also become graphite with no barrier. At 325 °C rev-vdW-DF2 favours solid C after RuCp2, by 0.12 eV an atom; and RuO2 after H2O, by 0.15 eV an atom. The model keeps such atoms on top, for another dose to remove, so a real film may be less pure, or that solid. In the model all sites are alike, and each fragment and top has the best place that was found, so on this face every site can act as the step's edge, and the terraces have no paths of their own. As the precursor lands, a ligand already lets go of much of its hold on the metal, so its binding includes that, and its first barriers aren't those of the whole molecule. Whether a search finds such a form is partly chance, and can make similar precursors' binding differ by over 2 eV. The precursor's carbon has no sink in the model's main runs, so any that stays shuts the face, and limits the growth by assumption. A lack of deposition by the precursor alone, or a window's upper end, is therefore no sign that it's stable. In the other limit, if its carbon can also become graphite with no barrier, which may be too easy, the precursor alone first goes on depositing at 300 °C in rev-vdW-DF2. Only bare C atoms and chains become graphite, so any other fragments can jam the face, and delay that by over 100 K.", "rev-vdW-DF2": 200.0, "optB88-vdW": 225.0, "RPBE": 100.0}]}]}